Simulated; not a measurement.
{"material": "P4₁2₁2 TeO₂(110) on P-3m1 MgBr₂(0001)", "family": "junctions of semiconductors and insulators", "design": {"substrate": "MgBr2", "film": "TeO2", "fit": 1}, "method": "One abrupt interface between two stoichiometric slabs in vacuum, at 0 K, with the film strained to the substrate. Indices are on the axes of each space group's standard setting. Each crystal was relaxed beforehand in r²SCAN+rVV10 in VASP. The learned potential PET-MAD ranked its faces and endings, and with D3 chose the arrangement, and but for magnetic metals and some other magnets set the film's thinning and inner displacements and each slab's far face, which DFT holds as they are. r²SCAN+rVV10 in our DFT code (PAW, 480 eV, dipole correction) relaxed up to 6 Å on each side of the interface, and the same atoms of each slab alone, for up to three pairs of endings. The values are those of the pair with the highest work of separation less the cost of its two cuts, which is the potential's less what the bare slabs gain in DFT. Band edges are those of the unstrained bulk crystals in HSE06, plus any spin–orbit shift from r²SCAN in VASP, lined up by the atoms' potentials in each slab's middle, and followed to the interface along any field there.", "check_against_measurements": {"summary": "The valence offsets were compared with published measurements on 103 pairs, whatever face was measured, and the conduction offsets on 40, many of them derived from measured gaps. They were 0.91 and 0.93 eV off (root mean square). Half of the valence offsets were within 0.38 eV, but 19 missed by over 1 eV, and the worst by 3.9 eV. Sorted afterwards, those with a face that is said to be made neutral by a partly filled plane, or with a warning of a field, did no better than predicting no change, and those with a gap of over 6 eV were about 1.2 eV off. The work and the dipole are unchecked. About a fifth of the library was added after this comparison: most of its magnets, ordered alloys and semimetals, every crystal of over 24 atoms, and those with Pr, Nd or a noble gas.", "properties": {"valence offset": {"bar": "missed, with a mean error in a change of 0.92 eV, against a bar of 0.35 and 1.76 for predicting no change", "least_change_taken_as_resolved": "0.95 eV"}, "conduction offset": {"bar": "missed, with a mean error in a change of 0.70 eV, against a bar of 0.35 and 1.42 for predicting no change", "least_change_taken_as_resolved": "0.95 eV"}}}, "known_limit": "An outer plane is only partly filled on TeO₂(110) (which keeps Te₂ of a plane of Te₄). Such a face's bare levels may be far from a real surface's, and so may the line-up where the crystals hardly bond. The comparison with measurements didn't count these among its partly filled polar planes.", "warnings": ["Nothing tests whether the two crystals would react, or whether this interface could be grown. Other faces, endings or oxygen contents can give very different values."], "caution": "Some of these results are doubtful; see the notes after them.", "substrate": {"formula": "MgBr2", "space_group": "P-3m1", "lattice_lengths_A": [3.824, 3.824, 6.25], "face": "(0001)", "cells_in_the_ending": 1, "outer_planes_before_relaxing": "Br, Mg at 1.5 Å, Br at 3.0 Å", "hse06_gap_eV": 5.46, "r2scan_rvv10_gap_without_spin_orbit_coupling_eV": 5.14, "spin_orbit_coupling_included": true, "bare_ionisation_energy_eV": 7.85, "bare_electron_affinity_eV": 2.39}, "film": {"formula": "TeO2", "space_group": "P4_12_12", "lattice_lengths_A": [4.776, 4.776, 7.6], "face": "(110)", "cells_in_the_ending": 1, "outer_planes_before_relaxing": "Te₂, O₂ at 0.4 Å, O₂ at 1.3 Å, O₂ at 2.0 Å", "note": "The lattice lengths are the unstrained crystal's, and the bare levels the strained film's.", "hse06_gap_eV": 4.13, "r2scan_rvv10_gap_without_spin_orbit_coupling_eV": 3.46, "spin_orbit_coupling_included": true, "bare_ionisation_energy_eV": 6.2, "bare_electron_affinity_eV": 2.07}, "fit": "1 cell of TeO₂(110) on 4 of MgBr₂(0001), with [1-10] along [1-100], in 50.6 Å² and 108 atoms; the film is strained by +0.6% and −1.9% in the plane and −0.3% along its normal", "values": {"valence_offset_eV": 1.69, "conduction_offset_eV": 0.35, "work_of_separation_J_per_m2": 0.16, "shortest_distance_across_A": 3.4, "interface_dipole_eV": 0.04, "alignment": "staggered (type II), with the lower conduction edge in MgBr₂ and the higher valence edge in TeO₂"}, "standard_errors": {}, "definitions": {"valence_offset_eV": "The film's valence edge less the substrate's.", "conduction_offset_eV": "The film's conduction edge less the substrate's.", "work_of_separation_J_per_m2": "The energy to part the interface into two relaxed slabs, with the film still strained.", "shortest_distance_across_A": "The shortest distance between an atom of the substrate and one of the film.", "interface_dipole_eV": "How far joining raises the film's levels against the substrate's, from where a common vacuum level puts them."}, "search": ["the learned potential PET-MAD, with D3's dispersion, relaxed 32 placings of 2 pairs of endings, and has a work of separation of 0.22 J/m² for this one", "MgBr₂ ends, before relaxing and in one cell of its face, in Br, Mg at 1.5 Å, Br at 3.0 Å", "TeO₂ ends, before relaxing and in one cell of its face, in Te₂, O₂ at 0.4 Å, O₂ at 1.3 Å, O₂ at 2.0 Å", "TeO₂ is chiral, and the search may have laid it in either hand"], "other_endings": ["in the same DFT with TeO₂ ending in O, Te₂ at 0.5 Å, O at 0.8 Å, O₂ at 1.7 Å, which ranks 0.07 J/m² behind: valence offset +1.56 eV, conduction offset +0.23 eV, dipole +0.35 eV and work of separation 0.16 J/m² (its joined cell's furthest atom, of O, moved 1.08 Å; less sure, for a field in a slab and a rearranged bare slab)"], "bonding": "shortest distance across 3.40 Å (O–Br, the film's atom first); contacts within 1.17 times their covalent radii and 0.7 Å of both atoms' shortest: none", "structure": {"cell_A": [[0.0, 6.623, 0.0], [-7.647, 0.0, 0.0], [0.0, 0.0, 53.76]], "symbols": "Br Mg Br Br Mg Br Br Mg Br Br Mg Br Br Mg Br Br Mg Br Br Mg Br Br Mg Br Br Mg Br Br Mg Br Br Mg Br Br Mg Br Te Te O O O O O O O O Te Te Te Te O O O O O O O O Te Te Te Te O O O O O O O O Te Te Te Te O O O O O O O O Te Te Te Te O O O O O O O O Te Te Te Te O O O O O O O O Te Te", "substrate_atoms": 36, "positions_from_the_learned_potential_A": [[-1.91, 1.1, 7.31], [-3.82, 0.0, 8.82], [-3.82, 2.21, 10.31], [-1.91, 1.1, 13.57], [-3.82, 0.0, 15.07], [-3.82, 2.21, 16.56], [-1.92, 3.3, 19.83], [-3.81, 2.19, 21.32], [-3.81, 4.4, 22.84], [-3.82, 4.42, 7.31], [-5.74, 3.31, 8.82], [-5.73, 5.52, 10.31], [-3.82, 4.42, 13.57], [-5.74, 3.31, 15.07], [-5.74, 5.52, 16.56], [-3.82, 6.61, 19.85], [-5.74, 5.48, 21.31], [-5.74, 1.07, 22.82], [-5.73, 1.1, 7.31], [-7.65, 0.0, 8.82], [-7.64, 2.21, 10.31], [-5.74, 1.1, 13.57], [0.0, 0.0, 15.07], [-0.0, 2.21, 16.56], [-5.74, 3.28, 19.84], [-0.02, 2.2, 21.32], [-0.01, 4.39, 22.83], [-7.65, 4.42, 7.31], [-1.91, 3.31, 8.82], [-1.91, 5.52, 10.31], [-0.0, 4.42, 13.57], [-1.91, 3.31, 15.07], [-1.91, 5.52, 16.56], [-7.65, 6.61, 19.85], [-1.91, 5.51, 21.32], [-1.91, 1.09, 22.86], [-0.66, 2.17, 45.91], [-2.23, 5.29, 45.92], [-2.24, 3.17, 45.62], [-1.59, 0.65, 46.45], [-0.72, 5.23, 44.82], [-3.61, 5.76, 44.77], [-4.96, 2.55, 44.03], [-0.25, 1.69, 44.11], [-6.85, 4.07, 42.97], [-5.87, 0.03, 43.35], [-6.28, 2.06, 42.88], [-0.63, 5.27, 42.69], [-4.51, 5.46, 42.8], [-2.71, 2.05, 42.59], [-3.18, 0.07, 42.19], [-2.13, 4.12, 42.54], [-1.28, 1.75, 41.37], [-4.11, 2.53, 41.38], [-5.17, 5.77, 40.78], [-0.35, 4.91, 40.63], [-7.03, 0.75, 39.79], [-6.01, 3.33, 39.79], [-6.52, 5.35, 39.52], [-0.78, 1.94, 39.34], [-4.61, 2.14, 39.34], [-2.69, 5.35, 39.2], [-3.16, 3.32, 38.97], [-2.22, 0.76, 38.97], [-1.26, 5.0, 38.01], [-4.12, 5.71, 38.02], [-5.09, 2.51, 37.32], [-0.3, 1.55, 37.31], [-7.03, 4.06, 36.43], [-6.01, 0.02, 36.42], [-6.52, 2.04, 36.15], [-0.78, 5.25, 35.98], [-4.61, 5.45, 35.98], [-2.69, 2.04, 35.83], [-3.16, 0.01, 35.61], [-2.22, 4.07, 35.6], [-1.26, 1.69, 34.65], [-4.12, 2.39, 34.65], [-5.09, 5.82, 33.95], [-0.3, 4.86, 33.94], [-7.03, 0.75, 33.06], [-6.01, 3.33, 33.06], [-6.52, 5.35, 32.78], [-0.78, 1.94, 32.61], [-4.61, 2.14, 32.61], [-2.69, 5.35, 32.46], [-3.16, 3.32, 32.24], [-2.22, 0.76, 32.23], [-1.34, 4.96, 31.2], [-4.18, 5.76, 31.35], [-5.13, 2.38, 30.6], [-0.27, 1.5, 30.6], [-7.04, 3.99, 29.76], [-5.95, 6.58, 29.46], [-6.55, 2.02, 29.37], [-0.7, 5.25, 29.16], [-4.46, 5.43, 29.27], [-2.49, 2.04, 29.07], [-3.05, 0.02, 29.0], [-2.09, 4.08, 28.63], [-1.13, 1.56, 27.95], [-4.08, 2.4, 27.85], [-4.57, 5.44, 27.17], [-7.49, 4.99, 27.2], [-6.08, 0.89, 26.43], [-5.56, 3.41, 25.59], [-6.08, 5.42, 26.06], [-4.55, 1.92, 26.06]], "relaxed_positions_A": [[-1.91, 1.1, 7.31], [-3.82, 0.0, 8.82], [-3.82, 2.21, 10.31], [-1.91, 1.1, 13.57], [-3.82, 0.0, 15.07], [-3.82, 2.21, 16.56], [-1.91, 3.29, 19.81], [-3.81, 2.18, 21.31], [-3.81, 4.39, 22.82], [-3.82, 4.42, 7.31], [-5.74, 3.31, 8.82], [-5.73, 5.52, 10.31], [-3.82, 4.42, 13.57], [-5.74, 3.31, 15.07], [-5.74, 5.52, 16.56], [-3.82, 6.6, 19.82], [-5.73, 5.48, 21.31], [-5.73, 1.07, 22.8], [-5.73, 1.1, 7.31], [-7.65, 0.0, 8.82], [-7.64, 2.21, 10.31], [-5.74, 1.1, 13.57], [0.0, 0.0, 15.07], [0.0, 2.21, 16.56], [-5.74, 3.28, 19.82], [-0.01, 2.19, 21.32], [-0.01, 4.38, 22.81], [-7.65, 4.42, 7.31], [-1.91, 3.31, 8.82], [-1.91, 5.52, 10.31], [0.0, 4.42, 13.57], [-1.91, 3.31, 15.07], [-1.91, 5.52, 16.56], [-7.65, 6.6, 19.82], [-1.91, 5.5, 21.32], [-1.91, 1.08, 22.83], [-0.68, 2.17, 45.94], [-2.25, 5.29, 45.96], [-2.26, 3.17, 45.66], [-1.61, 0.65, 46.48], [-0.74, 5.22, 44.86], [-3.63, 5.75, 44.8], [-4.98, 2.55, 44.07], [-0.27, 1.68, 44.14], [-6.87, 4.07, 43.01], [-5.88, 0.02, 43.39], [-6.3, 2.05, 42.92], [-0.65, 5.27, 42.73], [-4.53, 5.46, 42.83], [-2.73, 2.04, 42.62], [-3.19, 0.07, 42.23], [-2.15, 4.12, 42.57], [-1.3, 1.74, 41.4], [-4.13, 2.53, 41.42], [-5.18, 5.76, 40.82], [-0.37, 4.91, 40.66], [-7.05, 0.74, 39.83], [-6.03, 3.33, 39.83], [-6.54, 5.35, 39.55], [-0.79, 1.93, 39.38], [-4.63, 2.14, 39.38], [-2.71, 5.35, 39.23], [-3.18, 3.32, 39.01], [-2.24, 0.75, 39.0], [-1.28, 5.0, 38.05], [-4.14, 5.7, 38.05], [-5.11, 2.51, 37.35], [-0.31, 1.55, 37.35], [-7.05, 4.06, 36.46], [-6.03, 0.01, 36.46], [-6.54, 2.04, 36.18], [-0.79, 5.25, 36.01], [-4.63, 5.45, 36.01], [-2.71, 2.04, 35.87], [-3.18, 0.01, 35.64], [-2.24, 4.07, 35.64], [-1.28, 1.69, 34.68], [-4.14, 2.39, 34.68], [-5.11, 5.82, 33.98], [-0.31, 4.86, 33.98], [-7.05, 0.74, 33.09], [-6.03, 3.33, 33.09], [-6.54, 5.35, 32.82], [-0.79, 1.93, 32.64], [-4.63, 2.14, 32.64], [-2.71, 5.35, 32.5], [-3.18, 3.32, 32.27], [-2.24, 0.75, 32.27], [-1.36, 4.97, 31.23], [-4.19, 5.75, 31.38], [-5.13, 2.39, 30.62], [-0.29, 1.51, 30.6], [-7.05, 4.0, 29.79], [-5.95, 6.59, 29.48], [-6.54, 2.03, 29.41], [-0.72, 5.25, 29.22], [-4.47, 5.44, 29.33], [-2.48, 2.03, 29.11], [-3.05, 0.03, 29.07], [-2.08, 4.08, 28.66], [-1.21, 1.57, 27.91], [-4.11, 2.38, 27.91], [-4.56, 5.49, 27.2], [-7.47, 5.0, 27.23], [-6.08, 0.9, 26.4], [-5.46, 3.42, 25.62], [-6.07, 5.43, 26.11], [-4.52, 1.9, 26.12]], "largest_force_eV_per_A": 0.038}, "notes_on_the_results": {"warnings": ["The slab of TeO₂ carries a field, by which its levels are put 0.18 eV lower at the interface than in its middle. The values are less sure for that.", "The joined cell has rearranged, moving an atom of Mg in MgBr₂ by 2.2 Å, and another search could end elsewhere.", "Alone, the slab of MgBr₂ has rearranged, moving an atom of Mg by 2.2 Å, much as in the joined cell. Its bare levels are that slab's, and the work is measured against it."]}, "run_times": ["structure search with the learned potential PET-MAD and D3 (108 atoms): 510 s on 16 vCPUs (AMD EPYC).", "r²SCAN+rVV10 potentials and edges of a bulk crystal in our DFT code, 2 runs (3 to 12 atoms): 4 to 5 s each on 16 vCPUs (AMD EPYC).", "HSE06 band edges of a bulk crystal in our DFT code, 2 runs (3 to 12 atoms): 5 to 10 s each on 16 vCPUs (AMD EPYC).", "r²SCAN+rVV10 relaxation of a slab in our DFT code, 5 runs (36 to 108 atoms): 19 to 326 s each on 16 vCPUs (AMD EPYC, Intel Xeon).", "r²SCAN+rVV10 single point of a slab in our DFT code, 5 runs (36 to 108 atoms): 18 to 164 s each on 16 vCPUs (AMD EPYC, Intel Xeon)."]}